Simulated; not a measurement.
{"what": "One Ar atom of 25 eV hits α-cristobalite SiO₂(101) with 2.4 OSiMe₃ and 2.4 OH per nm², along the normal, as an ion from a plasma would", "aimed_at": "a point 0.1 Å from the highest Si atom", "series": "Other records change one of the energy, the projectile, the angle, the aim and the surface.", "method": "Born–Oppenheimer dynamics on r²SCAN forces from plane-wave PAW DFT in VASP, at a cutoff of 400 eV, with the PAW files O_GW_new, Si_GW, H_GW, C_GW_new and Ar_GW, the Γ point, Gaussian smearing of 0.08 eV and no dipole correction. Our script moved the atoms by velocity Verlet, with a varying time step. The slab was relaxed in r²SCAN, to forces of 0.03 eV/Å, and starts at rest, with no thermal or zero-point motion. The Ar arrives as a neutral atom with 25 eV far from the surface, and stands for an ion that has been neutralised on its way in. The atoms at the slab's back are on weak springs, with friction and a mass of at least 16 daltons, so that they take up the shock as a deep solid would. Atoms over 5.1 Å to the side of the first contact have a weaker friction, which takes up what would have spread sideways, unless the projectile has touched them or they're off their sites. Spin-polarised states are tried as atoms come loose. They're also tried every 70 steps while a bond is broken. From 355 fs on, up to 32 more trials come every four steps while a recoil of B, C, N, O, S, Se, Mo or W that has been torn from its bonds has no moment, or has come back with a high spin (when a lower one is tried), and up to 20 of them every ten steps while a bond is broken and there's no spin. A torn recoil counts as loose. If a trial's state is lower, and the atom or group that gains the moment is loose, that gets the difference back as motion, having been pulled back by too high a state. Otherwise the difference is lost. Whatever comes clear of the slab is taken out of the cell, and its energy is corrected for the rest of its way by calculating it and the slab apart. The run ends 60 fs after the last atom had 1 eV or was on its way out, or at a limit of time or steps. It goes on for up to 510 fs after the hardest collision while a halogen, or a projectile heavier than He, is driven in and most of the energy is potential, since it may then rebound. If a bond has changed, an atom other than H is over 2 Å from its place, or the slab has gained or lost an atom, it's then relaxed with its back held, which is a sudden quench.", "surface": "The slab was cut from the bulk crystal, with two sheets of tetrahedra. Its lowest layers are held at the bulk's places, and their cut bonds are capped with H. Its top was annealed with the learned potential PET-MAD-S 1.6, and r²SCAN+rVV10 then chose among several forms. SiMe₃ took the place of H in half of the silanols. The groups are crowded, and this is one of several ways to place them. The cell is Si₃₆C₁₂O₆₄H₄₈, over 163 Å², and 12.1 Å thick. Here only 40 atoms count as its back, and the rest are free.", "known_errors": "This is one trajectory, and no yield or mean. The first collision changes smoothly with the aim and the energy, but what leaves and what damage stays can change wholly with a shift of a few tenths of an Å, as a real surface's vibrations would bring. The surface is undamaged, where one under a plasma is soon disordered. The electrons stay in their ground state, so an ion's neutralisation energy and any heating of the electrons are left out. Along the part of its path that lies no more than 1 Å outside the slab, Lindhard and Scharff's formula puts the projectile's loss to them at 0.8 eV (3% of its energy), which is only a rough guide for so slow an atom, and ignores the slab's gap, which should lessen it. The usual cells' sizes and frictions were tested with the learned potential NEP89 and a ZBL repulsion, on 780 impacts of Ar at 25 to 75 eV on 13 surfaces, against cells of about 800 to 1,500 atoms, which for the amorphous ones were wider but no deeper. The projectile's fate was the same in 97%, and the energy that it kept differed by a mean 0.4% of the impact's. Where either cell lost an atom off its top, both lost as many in about 70%. The counts of broken bonds differed by 28% of their mean. This sort of impact hasn't been checked against measurements.", "doubts": ["Some of these results are doubtful; see the notes after them."], "depths": "Depths count down from the host's top, which is the highest atom of its own elements in the slab at rest, outside any loose molecule, and are negative above that. Bonds are judged by distance.", "first_atoms_near_the_line_of_flight_in_r²SCAN": [{"atom": "H", "depth_Å": -2.24, "off_the_line_by_Å": 0.87, "bonded_to": "1 C", "its_shortest_bond_Å": 1.1, "Bader_charge_e": 0.0}, {"atom": "C", "depth_Å": -1.25, "off_the_line_by_Å": 1.28, "bonded_to": "1 Si and 3 H", "its_shortest_bond_Å": 1.09, "Bader_charge_e": -0.7}, {"atom": "Si", "depth_Å": 0.0, "off_the_line_by_Å": 0.1, "bonded_to": "3 C and 1 O", "its_shortest_bond_Å": 1.66, "Bader_charge_e": 2.91}, {"atom": "C", "depth_Å": -0.27, "off_the_line_by_Å": 1.9, "bonded_to": "1 Si and 3 H", "its_shortest_bond_Å": 1.09, "Bader_charge_e": -0.79}], "outcome_in_r²SCAN": "The Ar is reflected, and keeps 1.53 eV (6.1% of its energy). Knocked off the top: CH₃. Once relaxed, atoms of the slab that have moved by over 1 Å: 2 C and 14 H (the deepest began 2.0 Å beneath the host's top), of which 4 took a like atom's place (4 with no change of bonds, as when a group turns). The furthest move is 3.15 Å. Bonds between its remaining atoms that are broken: none. New ones: none.", "the_trajectory_in_r²SCAN": {"fs": 403, "steps": 400, "the_projectile's_greatest_depth_Å": -1.31, "its_closest_approaches_Å": {"C": 2.14, "H": 1.52, "O": 3.15, "Si": 1.64}, "falls_to_a_lower_electronic_state": ["0.11 eV at 72 fs"], "what_came_clear": [{"what": "Ar", "through": "the top", "clear_after_fs": 226, "kinetic_energy_far_away_eV": 1.53, "degrees_from_the_normal": 39, "turned_by_degrees": 141, "cost_of_the_rest_of_its_way_when_taken_out_eV": 0.01}, {"what": "CH₃", "through": "the top", "clear_after_fs": 375, "from_depths_Å": [-0.3, -0.2, -1.3, 0.4], "kinetic_energy_far_away_eV": 0.48, "degrees_from_the_normal": 33, "cost_of_the_rest_of_its_way_when_taken_out_eV": 0.01, "kinetic_energy_of_spinning_and_vibrating_then_eV": 0.18}], "greatest_kinetic_energy_of_one_of_the_slab's_atoms_eV": {"Si": {"in_the_trajectory": 3.72, "from_a_head-on_collision_of_two_free_atoms": 24.24}, "O": {"in_the_trajectory": 2.42, "from_a_head-on_collision_of_two_free_atoms": 20.42}, "H": {"in_the_trajectory": 1.51, "from_a_head-on_collision_of_two_free_atoms": 2.4}, "C": {"in_the_trajectory": 4.5, "from_a_head-on_collision_of_two_free_atoms": 17.77}}, "where_the_energy_is_at_the_end_eV": {"the_motion_of_all_that_left": 2.18, "the_motion_of_all_that_stayed": 3.95, "potential_energy": 9.67, "taken_up_by_friction": 9.65, "lost_in_changes_of_electronic_state": 0.11, "lost_by_the_total's_error": -0.56}, "some_steps": {"columns": ["fs", "the projectile's depth, Å", "its kinetic energy, eV", "its nearest atom, Å", "the slab's kinetic energy, eV", "the potential energy, eV"], "rows": [[1.2, -5.09, 25.0, "H 2.98", 0.0, 0.0], [7.1, -4.44, 24.92, "H 2.37", 0.0, 0.07], [13.0, -3.79, 24.26, "H 1.83", 0.03, 0.69], [19.0, -3.16, 21.64, "H 1.52", 0.61, 2.72], [26.0, -2.49, 17.59, "H 2.08", 3.89, 3.47], [33.1, -1.89, 13.02, "Si 1.93", 5.7, 6.21], [40.6, -1.43, 3.82, "Si 1.64", 7.82, 13.3], [46.2, -1.31, 0.88, "Si 1.81", 11.67, 12.36], [96.6, -2.15, 1.5, "H 3.21", 8.99, 14.14], [142.1, -3.11, 1.5, "H 3.32", 8.54, 12.91], [164.7, -3.58, 1.5, "H 3.09", 7.51, 13.02], [210.4, -4.55, 1.53, "H 3.03", 7.97, 11.07], [251.2, null, null, null, 6.63, 11.5], [373.1, null, null, null, 5.19, 9.59]]}}, "the_hardest_collision": {"about": "The step with the greatest force on the projectile, before anything had left. Its potential energy counts from the slab at rest and the projectile far away, and is a single point in each method on r²SCAN's structures.", "fs": 40.6, "depth_Å": -1.43, "nearest_atom": "Si", "distance_Å": 1.64, "r²SCAN_force_eV_per_Å": 27.9, "the_projectile's_kinetic_energy_eV": 3.82, "potential_energy_eV": {"r²SCAN": 13.3, "r²SCAN+rVV10": 13.14, "PBEsol": 12.57, "RPBE": 13.83, "HSE06": 13.35}, "the_methods'_spread": "1.26 eV, which is 5% of the impact's energy"}, "afterwards": {"about": "The slab was relaxed in r²SCAN to forces of 0.06 eV/Å, which can leave a few tenths of an eV of strain. The lasting energy is that of this slab, and of each atom or group that was taken out, relaxed and at rest, over the untouched slab's and the free projectile's. The other methods' are single points on r²SCAN's structures.", "lasting_energy_eV (negative is downhill)": {"r²SCAN": 4.12, "r²SCAN+rVV10": 4.31, "PBEsol": 4.39, "RPBE": 3.53}, "methods_on_its_sign": "they agree", "starting_places_with_no_like_atom_within_1_Å": "3 C and 12 H", "net_moment_before_and_after_μB": [0.0, 1.0], "the_furthest_moves_of_over_1_Å": ["H from 2.07 -0.07 1.27 to 0.50 2.52 0.41", "H from -1.81 1.71 -0.54 to -1.38 -0.41 1.67", "H from -1.59 1.48 1.20 to -1.58 -1.30 0.17", "H from 0.70 0.51 2.24 to 2.12 1.86 0.69", "H from -0.51 3.47 0.55 to -0.25 4.80 -0.79", "H from -0.32 4.84 -0.55 to -0.79 5.92 0.46", "H from -3.65 0.47 -2.03 to -2.78 -0.66 -1.44", "H from 0.25 -2.63 -2.03 to 1.26 -3.56 -1.44", "C from -1.65 0.96 0.24 to -1.29 -0.33 0.58", "H from -4.05 -3.47 1.05 to -3.69 -4.64 1.63"]}, "starting_structure": {"about": "36 atoms at and beneath the first contact, relaxed in r²SCAN. All places are in Cartesian Å, with x and y from the aim, and z from the host's top. The line of flight crosses x = y = 0 at z = 0.00.", "cell": [[12.857, 0.0, 0.0], [-2.052, 12.692, 0.0], [0.0, 0.0, 26.1]], "r²SCAN_gap_on_these_k-points_eV": 5.93, "atoms": ["H 0.70 0.51 2.24", "H 3.48 -1.95 2.09", "H -3.39 2.68 1.50", "H 2.07 -0.07 1.27", "H -0.99 -1.90 1.28", "C 1.16 0.54 1.25", "H -1.59 1.48 1.20", "C 3.42 -2.53 1.16", "H 1.46 1.58 1.06", "H 2.37 -2.56 0.85", "H -0.51 3.47 0.55", "C -0.91 4.45 0.29", "C -0.55 -1.82 0.27", "H -2.53 0.31 0.26", "C -1.65 0.96 0.24", "H 0.27 -2.54 0.21", "H 4.11 0.62 0.19", "Si -0.09 -0.03 0.00", "Si 4.51 -1.79 -0.15", "H -1.34 -2.12 -0.43", "H -1.81 1.71 -0.54", "H -0.32 4.84 -0.55", "C 4.01 -0.07 -0.66", "H 2.98 -0.01 -1.02", "H 4.67 0.31 -1.45", "O -3.03 3.52 -1.49", "O 0.53 0.16 -1.53", "H 0.25 -2.63 -2.03", "H -3.65 0.47 -2.03", "O -3.25 -0.41 -2.15", "O 0.70 -3.49 -2.16", "Si 0.85 0.64 -3.03", "O 2.21 1.51 -3.12", "O -2.30 -2.36 -3.55", "O -0.36 1.57 -3.59", "O 0.98 -0.66 -3.99"]}, "notes_on_the_results": {"doubts": ["The total energy rose by up to 0.56 eV (2% of the impact's energy).", "The run reached its limit of steps at 403 fs, so more might yet have happened."]}, "run_times": ["r²SCAN relaxation in VASP (160 atoms): 3,285 s on 32 vCPUs (AMD EPYC).", "single points of a free atom or molecule in VASP, in several spin states (r²SCAN), 2 runs (1 to 4 atoms): 32 to 61 s each on 16 vCPUs (AMD EPYC, Intel Xeon).", "a leg of a r²SCAN trajectory in VASP, 5 runs (161 atoms): 5,008 to 7,341 s each on 32 vCPUs (AMD EPYC).", "single points in VASP (r²SCAN, r²SCAN+rVV10, PBEsol, RPBE), 3 runs (156 to 161 atoms): 300 to 506 s each on 32 vCPUs (AMD EPYC, Intel Xeon).", "single points of a free atom or molecule in VASP, in several spin states (r²SCAN, r²SCAN+rVV10, PBEsol, RPBE), 2 runs (1 to 4 atoms): 54 to 96 s each on 16 vCPUs (AMD EPYC, Intel Xeon).", "r²SCAN relaxation in VASP, after an impact, 2 runs (156 atoms): 784 to 6,575 s each on 32 vCPUs (AMD EPYC).", "r²SCAN relaxation in VASP, after an impact (4 atoms): 125 s on 4 vCPUs (AMD EPYC).", "r²SCAN single point in VASP, with Bader's charges by critic2 (160 atoms): 438 s on 32 vCPUs (AMD EPYC).", "single points in VASP (r²SCAN, HSE06), 2 runs (160 to 161 atoms): 841 to 1,022 s each on 32 vCPUs (AMD EPYC).", "single points of a free atom or molecule in VASP, in several spin states (r²SCAN, HSE06) (1 atoms): 52 s on 16 vCPUs (AMD EPYC)."]}